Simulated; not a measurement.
{"property": "ideal tensile strength", "host": "LiF", "host_structure": "rock-salt", "load": "tension along [1 1 1]", "series": ["Ideal strengths of rock-salt LiF", "The ideal strength of rock-salt crystals in tension along [1 1 1]"], "definition": "The crystal is stretched along [1 1 1], which is z, with its atoms and the other five stresses relaxed. The x axis is along [1 -1 0]. The ideal strength is the first peak of the true stress against the engineering strain, along a path that keeps the cell's periodicity and the symmetry that the load leaves. It is an upper bound for a crystal with no defects, and real ones usually fail far below it.", "method": "r²SCAN, PBEsol and RPBE each relaxed the crystal and followed its own path, in VASP 6.6.1 (a patched build), in a cell of 2 atoms with 1,000 k-points and Gaussian smearing of 0.07 eV. All values are from plane waves to 600 eV and the PAW datasets Li_sv_GW and F_GW_new. Stresses were corrected for the basis's Pulay stress. An optimiser of ours relaxed whatever the load's symmetry leaves free, until what was left should change the stress by about 1% or 0.02 GPa, though a point, even the peak, can be some 6% high where the crystal is about to give way. The highest point was then nudged, within that symmetry, and relaxed again more tightly. A fall of under 2% or 0.03 GPa isn't counted as a peak. The peak is the highest calculated point, so its strain can be off by half a step, and its stress can be about 2% low. HSE06 is a single point at r²SCAN's peak, on 343 k-points. Its stress is the slope of its energy along that path, with r²SCAN's change to the finer mesh added, so it only estimates its own peak. The runs had no spin. r²SCAN's path was tested near its highest stress, and further back if it was unstable there. The test took the phonons by finite displacements (Phonopy), at the 16 wavevectors of a supercell of 32 atoms with 27 k-points, and long waves in every direction from the elastic constants under that stress. It misses instabilities at other wavevectors, and any that has healed by that strain. Wavevectors are in the conventional cell's reciprocal vectors. A long wave's stiffness isn't given where a phonon at Γ is imaginary. Gaps are those on the k-mesh. There is no spin–orbit coupling, zero-point motion or temperature.", "known_errors": "On the cases calculated so far, the main method missed its check against published measurements, most of them taken from abstracts or at second hand: the limit in tension should be at least the strength of the best whiskers, nanowires and sheets, and was 2.4 times that at the median of 31 axes. But it was over 10% below in 5, mostly fcc metals along [1 1 0], whose measurements are themselves doubtful. Over all, the order was right in 84% of the pairs whose measurements differ by over 30%. In a sample of cases, a finer k-mesh with less smearing moved most peaks by under 1%, but several metals' by up to 7%. Where a curve pauses, the mesh can also decide whether that pause counts as the first peak, and so change the value severalfold. Single points in a second code, our DFT code, on the same structures gave most peak stresses within 2%, and all over 1 GPa within 6%. Where PBEsol's peak was estimated in the same way as HSE06's, as a test, it missed that functional's own by 1% at the median, but by over 10% in a few cases.", "peak_stress_GPa": {"r2SCAN": 38.3, "PBEsol": 36.1, "RPBE": 29.9, "HSE06": 37.5}, "agreement": "The methods span 8.4 GPa, or 24% of their mean size.", "strain_at_the_peak_percent": {"r2SCAN": 47.5, "PBEsol": 50.0, "RPBE": 45.0}, "how_the_path_ends": {"r2SCAN, PBEsol and RPBE": "The stress passes through a smooth peak."}, "earlier_instability": "In r²SCAN the path becomes unstable at about 16.1% strain and 21.8 GPa, which is 57% of its highest stress, by a long elastic wave that runs along about (1, 0, 0) in x, y and z and moves the atoms along (0, -0.2, -1). Beyond that the crystal would leave this path. It may fail there, or turn into a less symmetric form that carries more, which wasn't followed.", "peak_stress_over_modulus_under_this_load_r2SCAN": 0.234, "unstrained_crystal": {"space_group": "Fm-3m (225)", "conventional_cell_to_which_the_indices_refer": {"r2SCAN": {"a_ang": 3.989}, "PBEsol": {"a_ang": 4.008}, "RPBE": {"a_ang": 4.152}}, "modulus_under_this_load_from_the_elastic_constants_r2SCAN_GPa": 164, "the_same_from_a_parabola_through_the_path's_first_three_points_r2SCAN_GPa": 177, "structure_r2SCAN": {"cell_ang": [[-1.41, -0.814, 2.303], [1.41, -0.814, 2.303], [0.0, 1.629, 2.303]], "atoms_ang": ["Li 0.000 0.000 0.000", "F 0.000 0.000 3.455"]}}, "path_r2SCAN": {"columns": ["strain_percent", "stress_GPa", "energy_meV_per_atom", "volume_change_percent", "strain_along_x_percent", "strain_along_y_percent", "the_Li–F_bond_that_stretches_most_ang", "gap_eV"], "rows": ["0.0 | 0.0 | 0.0 | 0.0 | 0.0 | 0.0 | 1.995 | 10.31", "1.0 | 1.7 | 0.3 | 0.7 | -0.2 | -0.2 | 1.999 | 10.23", "2.5 | 4.03 | 2.3 | 1.7 | -0.4 | -0.4 | 2.006 | 10.09", "5.0 | 7.78 | 9.2 | 3.6 | -0.7 | -0.7 | 2.02 | 9.84", "7.5 | 11.5 | 20.6 | 5.6 | -0.9 | -0.9 | 2.034 | 9.59", "10.0 | 14.9 | 36.4 | 7.8 | -1.0 | -1.0 | 2.05 | 9.33", "12.5 | 17.9 | 55.8 | 10.3 | -1.0 | -1.0 | 2.069 | 9.06", "15.0 | 20.8 | 79.0 | 12.9 | -0.9 | -0.9 | 2.087 | 8.79", "17.5 | 23.2 | 105.5 | 15.7 | -0.8 | -0.8 | 2.108 | 8.51", "20.0 | 25.8 | 135.5 | 18.4 | -0.6 | -0.6 | 2.128 | 8.23", "22.5 | 27.9 | 168.3 | 21.4 | -0.5 | -0.5 | 2.149 | 7.95", "25.0 | 29.9 | 203.8 | 24.5 | -0.2 | -0.2 | 2.171 | 7.66", "27.5 | 31.5 | 241.9 | 27.9 | 0.2 | 0.2 | 2.195 | 7.38", "30.0 | 33.1 | 282.2 | 31.5 | 0.6 | 0.6 | 2.219 | 7.1", "32.5 | 34.4 | 324.7 | 34.7 | 0.8 | 0.8 | 2.242 | 6.83", "35.0 | 35.6 | 369.0 | 38.3 | 1.2 | 1.2 | 2.266 | 6.56", "37.5 | 36.5 | 415.1 | 42.1 | 1.7 | 1.7 | 2.291 | 6.3", "40.0 | 37.2 | 462.8 | 46.1 | 2.2 | 2.2 | 2.317 | 6.05", "42.5 | 37.8 | 511.7 | 50.1 | 2.6 | 2.6 | 2.343 | 5.8", "45.0 | 38.1 | 561.7 | 54.9 | 3.3 | 3.3 | 2.371 | 5.56", "47.5 | 38.3 | 612.6 | 59.3 | 3.9 | 3.9 | 2.398 | 5.33", "50.0 | 38.1 | 664.3 | 64.4 | 4.7 | 4.7 | 2.427 | 5.11", "52.5 | 38.1 | 716.5 | 69.2 | 5.3 | 5.3 | 2.455 | 4.91", "55.0 | 37.9 | 769.1 | 74.2 | 6.0 | 6.0 | 2.483 | 4.71", "57.5 | 37.3 | 821.8 | 80.1 | 6.9 | 6.9 | 2.515 | 4.53"]}, "tests_of_stability_r2SCAN": {"columns": ["strain_percent", "lowest_phonon", "stiffness_of_the_softest_long_wave_GPa"], "rows": ["15.0 | 2.38 THz at q = (0, 0.5, -0.5) | 3.7", "17.5 | 1.08 THz at q = (0, 0.5, -0.5) | -4.9", "20.0 | 2.49i THz at q = (0, 0.5, -0.5) | -7.6", "22.5 | 4.53i THz at Γ | –", "25.0 | 5.47i THz at Γ | –", "40.0 | 9.92i THz at Γ | –"]}, "path_PBEsol_strain_percent_and_stress_GPa": "0.0 -0.01; 1.0 1.44; 2.5 3.58; 5.0 7.09; 7.5 10.4; 10.0 13.7; 12.5 16.7; 15.0 19.5; 17.5 22.1; 20.0 24.5; 22.5 26.5; 25.0 28.4; 27.5 30.1; 30.0 31.5; 32.5 32.7; 35.0 33.7; 37.5 34.5; 40.0 35.2; 42.5 35.6; 45.0 35.9; 47.5 36.1; 50.0 36.1; 52.5 36.0; 55.0 35.7; 57.5 35.4; 60.0 34.9", "path_RPBE_strain_percent_and_stress_GPa": "0.0 -0.02; 1.0 1.28; 2.5 3.18; 5.0 6.26; 7.5 9.21; 10.0 12.0; 12.5 14.6; 15.0 17.0; 17.5 19.1; 20.0 21.0; 22.5 22.8; 25.0 24.3; 27.5 25.7; 30.0 26.8; 32.5 27.7; 35.0 28.4; 37.5 29.0; 40.0 29.4; 42.5 29.7; 45.0 29.9; 47.5 29.8; 50.0 29.7; 52.5 29.6; 55.0 29.3; 57.5 28.9", "at_the_highest_stress_r2SCAN": {"space_group": "R-3m (166)", "stresses_xx_yy_zz_yz_xz_xy_GPa_tension_positive": [-0.01, -0.01, 38.3, 0.0, 0.0, 0.0], "bonds_in_the_cell_with_their_lengths_unstrained_and_here_ang": ["6 Li–F: 1.99 to 2.40"], "structure": {"cell_ang": [[-1.466, -0.846, 3.397], [1.466, -0.846, 3.397], [0.0, 1.693, 3.397]], "atoms_ang": ["Li 0.000 0.000 0.000", "F 0.000 0.000 5.096"]}}, "gaps_there_on_HSE06's_mesh_eV": {"HSE06": 6.5, "r2SCAN": 5.33}, "run_times": ["r²SCAN relaxation of the crystal, in VASP (2 atoms): 60 s on 16 vCPUs (AMD EPYC).", "r²SCAN relaxations along the path, in VASP (2 atoms): 699 s on 16 vCPUs (AMD EPYC).", "HSE06 single point at the peak, in VASP (2 atoms): 261 s on 32 vCPUs (AMD EPYC).", "r²SCAN single point at the peak, in VASP (2 atoms): 18 s on 16 vCPUs (AMD EPYC).", "r²SCAN phonons and stiffness of the unstrained crystal, in VASP (32 atoms): 266 s on 32 vCPUs (Intel Xeon).", "r²SCAN phonons and stiffness of the strained crystal, in VASP, 6 runs (32 atoms): 306 to 437 s each on 32 vCPUs (AMD EPYC, Intel Xeon).", "PBEsol relaxation of the crystal, in VASP (2 atoms): 10 s on 16 vCPUs (AMD EPYC).", "PBEsol relaxations along the path, in VASP (2 atoms): 107 s on 16 vCPUs (Intel Xeon).", "RPBE relaxation of the crystal, in VASP (2 atoms): 12 s on 16 vCPUs (AMD EPYC).", "RPBE relaxations along the path, in VASP (2 atoms): 154 s on 16 vCPUs (AMD EPYC)."]}